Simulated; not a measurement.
{"reaction": "Ru(C2H5)Cp(CO)2 + SiCl4 → RuCpCl(CO)2 + SiCl3CH2CH3", "what": "Exchange of ligands in the gas: C2H5 on Ru changes places with Cl on the Si of SiCl4.", "abbreviations": {"Cp": "cyclopentadienyl, C5H5"}, "about": "One reaction of two uncharged molecules in the gas. The first is a precursor for atomic layer or chemical vapour deposition, a fragment of one or the product of its earlier exchanges, and the other a co-reactant, etchant, by-product or radical that it may meet. Such reactions run where doses overlap, and are only analogues of those on a surface. The reaction was listed by rule, so the same pair may react faster in another way, and its molecules may never have been made. Each is taken as a monomer, though some, such as BH3 and many of Al's, dimerise. Formulas show which atoms are joined, and no multiple bonds.", "method": {"program": "PySCF 2.15.1, in Gaussian basis sets with density fitting. Elements beyond Kr have scalar-relativistic core potentials, and lighter ones no relativity.", "search": "The learned potential OrbMol-v2 searched each molecule's shapes, conformers and spins. It sought the path from random guesses with the bonds half made, and by drawing the free molecules together, and followed each saddle down on both sides. Isomers of one complex are taken to interconvert freely.", "structures": "The lowest few forms of each molecule and the lowest path's saddles were relaxed in ωB97X-D3(BJ), in def2-TZVP with def2-SVP on C and H. So were that path's intermediates, and the reactants' complex and the deepest one where the potential binds them by over 34 kJ/mol, in one whole spin. That functional also gave the harmonic vibrations (by finite differences), the dipoles, the Mayer bond orders and the Hirshfeld charges, whose free atoms are spherical, spin-restricted Hartree–Fock ones.", "energies": "Single points on those structures in def2-TZVPD, with no counterpoise correction. ωB97M-V is the main method, and each molecule has the spin that is lowest in it. Open shells are unrestricted, and so is a singlet saddle, pair's complex or molecule with a partly filled d shell, where ωB97X-D3(BJ) finds that lower. Those states were tested for stability only in that functional, from which the others start. The d⁰ molecules of Cr, Ru and Os were tested too, unless a doubt says otherwise, but are taken as open shells only where all four functionals prefer that by 8 kJ/mol or more, since exact exchange favours it. Other singlet molecules are restricted and untested. r²SCAN has no exact exchange, and usually puts barriers too low. Spin–orbit coupling is left out, but for the levels of free O, OH and halogen atoms, which are from separate first-order PBE0 runs in our DFT code.", "thermal_terms": "Ideal gases at 1 bar, of rigid rotors with unscaled harmonic vibrations, each in one conformer. The entropy of modes under about 100 cm⁻¹ is damped by Grimme's formula. All the methods share these terms.", "rates": "Transition-state theory from the free reactants over each saddle, with Eckart's tunnelling. That is in series with their meeting, as hard spheres 5 Å across, and with the products' parting, by detailed balance with such a meeting (or for a single product, with its falling apart at kT/h). They're forward rates, in the limit of high pressure, with any complex in a steady state. An error of 10 kJ/mol changes one eightfold at 300 °C. The shared entropies' error can be tenfold too, and isn't in the spread."}, "known_errors": ["Against measurements on small molecules, ωB97M-V missed three of our five marks. Its reaction enthalpies are off by 7 kJ/mol on average (8%) in 27 cases with no transition metal, which passed, and by 20 (24%) in 14 with one, which missed. Its 16 rates of abstraction are off threefold on average, which passed. Its 12 other rates are off twentyfold, and their changes between like cases by 106%, which missed. The worst are its only two of transition metals: Ti(NMe2)4 with NH3 is ten million times too slow, for no known reason, and Fe(CO)4 with H2, which changes spin, 20,000 times too fast. Its 20 activation energies are off by 7 kJ/mol (42%), which missed. In that order CCSD(T), which lacks that Ti case, is off by 6%, 16%, elevenfold, eightfold and 21%. Four more cases have no calculated rate. Nearly all the rates are of silanes and germanes, and none is of Mo, W, Ru, Rh or Ir, nor of an exchange between centres, a silylation, an addition to an oxo or a transfer of O.", "In 47 random cases with a rate, most of them small, a separate search from other random starts gave one over ten times higher in 1 (2%), by 300,000 times, and over ten times lower in 2.", "DFT refines only the potential's lowest saddle for a stage, unless that fails. "], "molecules": {"Ru(C2H5)Cp(CO)2": {"spin": "singlet", "reacting_bonds": ["Ru–C 2.13 Å, order 0.91"], "charges_e": ["Ru +0.33"], "dipole_D": 2.94, "symmetry_number": 1}, "SiCl4": {"spin": "singlet", "reacting_bonds": ["Si–Cl 2.02 Å, order 1.25"], "charges_e": ["Si +0.34"], "dipole_D": 0.01, "symmetry_number": 12}, "RuCpCl(CO)2": {"spin": "singlet", "reacting_bonds": ["Ru–Cl 2.37 Å, order 0.89"], "charges_e": ["Ru +0.33"], "dipole_D": 5.83, "symmetry_number": 1}, "SiCl3CH2CH3": {"spin": "singlet", "reacting_bonds": ["Si–C 1.84 Å, order 1.13"], "charges_e": ["Si +0.36"], "dipole_D": 2.16, "symmetry_number": 1}}, "reaction_enthalpy_at_298_K_kJ_mol": {"ωB97M-V": -30.4, "PW6B95-D3(BJ)": -27.3, "PBE0-D3(BJ)": -25.1, "r²SCAN-D4": -17.4, "range": "13.0 kJ/mol, 52% of their mean size", "signs": "agree"}, "of_which_zero_point_kJ_mol": -0.4, "reaction_entropy_at_298_K_J_mol_K": 23.9, "ωB97M-V_reaction_free_energy_at_1_bar_kJ_mol": {"100 °C": -39.0, "200 °C": -41.0, "300 °C": -43.0, "400 °C": -44.9}, "paths": [{"whole_spin": "singlet", "tries": 200, "path": "The lowest found. A lower one may exist.", "stages": [{"imaginary_mode_cm-1": "138i", "enthalpy_over_the_free_reactants_at_298_K_kJ_mol": {"ωB97M-V": 135.7, "PW6B95-D3(BJ)": 133.8, "PBE0-D3(BJ)": 141.5, "r²SCAN-D4": 151.3, "range": "17.5 kJ/mol, 12% of their mean size", "signs": "agree"}, "of_which_zero_point_kJ_mol": -0.3, "entropy_at_298_K_J_mol_K": -171.2, "parting": ["Ru–C 2.93 Å, order 0.14", "Si–Cl 2.53 Å, order 0.53"], "forming": ["Ru–Cl 3.12 Å, order 0.26", "Si–C 1.88 Å, order 1.03"], "charge_on_the_first_reactants_atoms_e": 0.53, "structure_Å": "Ru 0.00 0.00 0.00; C -2.53 1.14 -0.95; H -2.20 2.04 -0.42; H -1.74 0.36 -0.96; C -2.87 1.44 -2.41; H -2.01 1.89 -2.94; H -3.70 2.15 -2.47; H -3.16 0.53 -2.94; C 1.08 1.09 1.57; H 1.58 2.04 1.38; C 1.66 -0.22 1.33; H 2.68 -0.42 1.02; C 0.69 -1.19 1.77; H 0.81 -2.28 1.73; C -0.48 -0.51 2.15; H -1.43 -0.97 2.42; C -0.25 0.91 2.01; H -0.97 1.69 2.23; C 0.63 1.21 -1.31; O 1.09 1.97 -2.03; C 0.19 -1.51 -1.18; O 0.37 -2.43 -1.82; Cl -3.80 0.30 2.09; Si -3.97 0.42 0.03; Cl -5.42 -0.70 -0.88; Cl -2.60 -1.72 -0.02; Cl -5.07 2.26 0.05"}]}], "rates": {"°C": [100, 200, 300, 400], "log10_rate_constant_cm3_per_molecule_and_s": {"ωB97M-V": [-34.5, -30.5, -27.9, -26.0], "PW6B95-D3(BJ)": [-34.3, -30.3, -27.7, -25.9], "PBE0-D3(BJ)": [-35.3, -31.1, -28.4, -26.5], "r²SCAN-D4": [-36.7, -32.2, -29.3, -27.2], "range": [2.4, 1.9, 1.6, 1.3]}, "ωB97M-V_log10_chance_per_collision": [-24.9, -20.9, -18.3, -16.5], "ωB97M-V_limited_at_300_°C_by": "a saddle", "ωB97M-V_tunnelling_factor_at_the_highest_saddle": [1.0, 1.0, 1.0, 1.0]}, "doubts": ["Some of these results are doubtful; see the notes after them."], "notes_on_the_results": {"doubts": ["On the potential the singlet saddle's descent towards the reactants stops in a strained form, about 111 kJ/mol over them. The way between the two wasn't sought, so the barrier may be higher."]}, "run_times": ["search over shapes, conformers and spins, with the learned potential OrbMol-v2, 4 runs (5 to 22 atoms): 10 to 219 s each on 4 vCPUs (AMD EPYC, Intel Xeon).", "ωB97X-D3(BJ) relaxations and vibrations, and single points in four functionals, in PySCF, 4 runs (5 to 22 atoms): 105 to 4,046 s each on 8 vCPUs (AMD EPYC, Intel Xeon).", "search for a reaction's path, with the learned potential OrbMol-v2, 2 runs (27 atoms): 1,296 to 1,558 s each on 16 vCPUs (AMD EPYC, Intel Xeon).", "ωB97X-D3(BJ) saddle search and vibrations, and single points in four functionals, in PySCF (27 atoms): 4,004 s on 32 vCPUs (AMD EPYC)."]}